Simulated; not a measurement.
{"formula": "RhSF", "space_group": "P3m1", "property": "Bader charges", "method": {"name": "r²SCAN+rVV10, with Bader's analysis of the density", "program": "our DFT code", "known_error": "In our tests on over 100 crystals, our DFT code's and VASP's mean charges of an element differed by 0.01 e in the median, and by about 0.3 e at most, in perchlorates, where our DFT code's match a calculation with all the electrons."}, "notes": ["A Bader charge is not an oxidation state: in a salt it's usually smaller, and in an alloy it also counts how the atoms share the space.", "Our own script averages the atoms' charges, and gives any maximum of the density on a bond between two like atoms of a non-metal or metalloid to those atoms.", "The remaining notes are on the crystal's structure and ground state.", "In our tests on compounds of Rh, Ir, Pd, Pt or Au with oxygen or a halogen, the gap in r²SCAN+rVV10 was typically 30 to 50% narrower than HSE06's, which may itself be too wide."], "structure": {"cell": {"a": 3.276, "c": 4.817}, "sites": [["Rh", "1a", 0, 0, 0], ["S", "1b", "1/3", "2/3", 0.2467], ["F", "1c", "2/3", "1/3", 0.7524]], "relaxed_in": "r²SCAN+rVV10", "starting_structure": "a guess, made by putting other elements into another crystal's structure, and relaxing or resizing it with learned potentials"}, "values": {"mean_charges_e": {"Rh": 0.81, "S": -0.11, "F": -0.7}, "mean_basin_volumes_Å3": {"Rh": 13.9, "S": 18.5, "F": 12.3}}, "ground_state": {"method": "r²SCAN+rVV10", "program": "our DFT code", "energy_above_hull_meV_per_atom": 0, "magnetic_order": "none"}, "run_times": {"this_property": ["Our DFT code, r²SCAN+rVV10 single point with Bader charges (3 atoms, 972 k-points): 6 s on 4 vCPUs (AMD EPYC)."]}}